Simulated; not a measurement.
{"series": "Adsorption of SiCl4 on F-ended (0001) faces of semiconductors", "what_changes": "the compound", "about": "These values are gathered from the members' own records, and the series may have further members that aren't given here. A pair of members is compared in the methods that have both. The methods disagree on it if two put it in opposite orders, each by more than any stated margin, and it's otherwise too close to tell if one is within that margin. Signs are counted likewise. A percentage is null where the mean size is within the margin. Agreement between methods doesn't show that they're right.", "quantities": [{"quantity": "adsorption energy, in eV", "methods_and_checks": ["Plane-wave PAW DFT, with one adsorbate in a periodic slab's cell. A learned potential proposed the poses, r²SCAN+rVV10 relaxed the best, and the other functionals took its lowest structure, which they relaxed again on metals and left as it was elsewhere, so another form may be lower in them. Each value is for the lowest structure found in which the adsorbate stays whole, counted from the clean slab and the free adsorbate, and is negative for binding. A member that reacted in every start, or in effect in its lowest structure, is missing. Reactions weren't searched for and no barrier was calculated, so a member with no remark on a lower product may be only metastable too. Members can also differ in their cell, as each one's coverage shows, and unlike surfaces in their slab's thickness and in how fully they're ended."], "members": [{"member": "AlN(0001), with three F for every four top Al atoms", "note": "1.0 per nm²; Si bonded to the surface's F at 1.67 Å, with 6 Al–F bonds of the slab opened; the search also met a lower product of a reaction, at -1.70 eV in r²SCAN+rVV10; its class is unchecked against measurements", "r²SCAN+rVV10": -1.48, "rev-vdW-DF2": -1.03, "RPBE-D3": -0.99, "HSE06-D3": -1.69, "ωB97M-V": -1.32}, {"member": "GaN(0001), with three F for every four top Ga atoms", "note": "1.0 per nm²; Si bonded to the surface's F at 1.77 Å, with 3 Ga–F bonds of the slab opened; the search also met a lower product of a reaction, at -1.78 eV in r²SCAN+rVV10; its class is unchecked against measurements; its own record has a doubt. ", "r²SCAN+rVV10": -0.86, "rev-vdW-DF2": -0.54, "RPBE-D3": -0.38, "HSE06-D3": -1.0, "ωB97M-V": -0.83}, {"member": "fluorinated wurtzite ZnO(0001), with 5.6 bridging F per nm²", "note": "0.9 per nm²; Si bonded to the surface's F at 1.63 Å, with 4 Zn–F bonds of the slab opened; the search also met a lower product of a reaction, at -2.33 eV in r²SCAN+rVV10; its class is unchecked against measurements", "r²SCAN+rVV10": -1.44, "rev-vdW-DF2": -1.08, "RPBE-D3": -0.98, "HSE06-D3": -1.5, "ωB97M-V": -1.38}], "agreement": {"margin": 0.05, "all methods": {"on_each_member's_sign": {"agree": 3, "disagree": 0}, "on_each_pair's_order": {"agree": 2, "disagree": 1}}, "rev-vdW-DF2 against r²SCAN+rVV10": {"on_each_member's_sign": {"agree": 3, "disagree": 0}, "on_each_pair's_order": {"agree": 2, "disagree": 0, "too_close_to_tell": 1}, "mean_difference": 0.377, "mean_absolute_difference_as_percent_of_the_mean_size": 29.9, "mean_absolute_difference_in_changes_between_members_as_percent_of_their_mean_size": 21.0}, "RPBE-D3 against r²SCAN+rVV10": {"on_each_member's_sign": {"agree": 3, "disagree": 0}, "on_each_pair's_order": {"agree": 2, "disagree": 0, "too_close_to_tell": 1}, "mean_difference": 0.477, "mean_absolute_difference_as_percent_of_the_mean_size": 37.8, "mean_absolute_difference_in_changes_between_members_as_percent_of_their_mean_size": 4.8}, "HSE06-D3 against r²SCAN+rVV10": {"on_each_member's_sign": {"agree": 3, "disagree": 0}, "on_each_pair's_order": {"agree": 2, "disagree": 0, "too_close_to_tell": 1}, "mean_difference": -0.137, "mean_absolute_difference_as_percent_of_the_mean_size": 10.8, "mean_absolute_difference_in_changes_between_members_as_percent_of_their_mean_size": 24.2}, "ωB97M-V against r²SCAN+rVV10": {"on_each_member's_sign": {"agree": 3, "disagree": 0}, "on_each_pair's_order": {"agree": 2, "disagree": 0, "too_close_to_tell": 1}, "mean_difference": 0.0833, "mean_absolute_difference_as_percent_of_the_mean_size": 6.6, "mean_absolute_difference_in_changes_between_members_as_percent_of_their_mean_size": 21.0}}}]}